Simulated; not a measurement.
{"subject": "a clean grain boundary", "material": "Si (diamond)", "boundary": "Σ13 (111) twist boundary", "method": "Plane-wave PAW DFT in our DFT code, at 0 K, without vibrations or spin–orbit coupling. The cell is a periodic bicrystal of 260 atoms, with two equivalent boundaries about 16 Å apart. r²SCAN relaxed its atoms (to 0.01 eV/Å, from a shaken start in place of the program's test for saddles) and its third vector, with the other two held at r²SCAN's bulk lattice. The boundary's energy is the bicrystal's excess over the perfect crystal, on the same k-points in the plane. The work of separation is the energy to part one boundary into two faces in the same repeat, so it has no plastic work and no larger reconstruction. The faces are as the cut leaves them, and may keep part of the boundary. They may also be rough, or rebuild within that repeat as they relax. r²SCAN relaxed the faces on a coarser mesh, and their energy is on the bicrystal's. The values in HSE06 and PBEsol are single points on r²SCAN's structures, scaled evenly to each method's own bulk volume. The bicrystal's mesh has 3 k-points, a Gaussian smearing of 0.01 eV is extrapolated to none, and the smooth cutoff's middle is 450 eV in r²SCAN, 300 eV in HSE06 and 450 eV in PBEsol. The search for lower electronic states was on for these energies.", "search": "Potentials only proposed the structures. 6,550 trials, many with annealing, varied the grains' slide and the boundary's number of atoms, in one coincidence cell alone. Most ran on Tersoff's and Kumagai's potentials for silicon, scaled to this lattice, and the learned potential PET-MAD ranked the best. The first two searches, which were independent, ended on the same energy. r²SCAN relaxed 3 candidates, and this is the lowest that ended soundly, or the simplest within 0.003 J/m² plus 0.7% of it. The cut is the weakest that the potential found in 472 trials. It tried flat and wavy cuts, and others from annealing which side each atom goes to, on a fitted count of broken bonds.", "lab_check": "Our energies of semiconductors' boundaries have no lab check, as we found no usable measurement in Si or Ge.", "our_tests": "These are of samples from all our crystals. Of 62 boundaries searched again, about three times as long and from other seeds, 4 fell by 3 to 5% in energy and no other by over 1%. In 30, grains 1.7 times as thick changed the energy by 1.3% on average (at most 6.5%), and the excess volume by 0.03 Å (10% of its mean). Relaxing 13 again, with no symmetry and the program's own tolerances and test for saddles, left 12 within 0.5%, while one grain of the other transformed. On six, VASP's r²SCAN was within 3% of our DFT code's in the work of separation, and in the energy within 4%, or 0.003 J/m² for a twin of 0.02.", "doubts": ["Its work of separation is an upper bound, as a larger repeat or a further search may find a weaker cut."], "geometry": {"disorientation_deg": 27.8, "lower_grain's_directions": {"x": "[4-3-1]", "y": "[25-7]"}, "r²SCAN_lattice_constants_A": [5.444, 5.444, 5.444], "in_series": ["twist on (111), at 27.8° (the twist angle)"]}, "boundary_energy_J_m2": {"r²SCAN": 0.611, "HSE06": 0.607, "PBEsol": 0.511}, "work_of_separation_J_m2": {"r²SCAN": 2.61, "HSE06": 2.66, "PBEsol": 2.46}, "agreement": "The methods agree on the sign of the boundary's energy, and span 16% of r²SCAN's value. The methods agree on the sign of the work of separation, and span 8% of r²SCAN's value.", "r²SCAN_plain_faces": {"about": "r²SCAN relaxed the perfect crystal's slab, 14 Å thick or more and in its smallest repeat, at the flat cut on this plane that the potential found weakest. Where the grains' planes differ, it's the mean of their two slabs. The work to those faces is the work of that cleaving less the boundary's energy.", "work_of_cleaving_the_perfect_crystal_J_m2": 3.12, "work_of_separation_to_those_faces_J_m2": 2.51}, "r²SCAN_form": {"about": "A bond joins atoms within 2.95 Å. An atom is disturbed if its nearest shells, of twelve or more atoms, lie, as a root mean square, over a tenth of the shortest bond from their places in either grain. A hole's radius is the distance from its middle to the nearest nucleus. Counts are for one boundary.", "excess_volume_A3_per_A2": 0.12, "repeat_in_coincidence_cells": 1, "repeat's_area_A2": 166.8, "the_boundary's_plane_is": "no mirror or glide plane", "disturbed_atoms_per_nm2": 46.2, "net_bonds_missing_per_nm2": 0.0, "bonds_cut_in_separation_per_nm2": 11.4, "shortest_distances_A": {"bicrystal": {"Si–Si": 2.29}, "bulk": {"Si–Si": 2.36}}, "roomiest_hole's_radius_A": {"bicrystal": 2.54, "bulk": 2.36}}, "r²SCAN_sites": {"about": "The 12 most disturbed of the boundary's unlike sites, and then the bulk's.", "columns": ["element", "height_over_the_boundary_A", "in_each_repeat", "bonds", "shortest_bond_A", "mean_bond_A", "voronoi_volume_A3"], "rows": [["Si", 0.83, 2, 4, 2.31, 2.35, 20.3], ["Si", 0.52, 2, 4, 2.33, 2.38, 20.7], ["Si", 0.55, 2, 4, 2.33, 2.38, 20.6], ["Si", 0.5, 2, 4, 2.31, 2.38, 20.8], ["Si", 0.6, 2, 4, 2.31, 2.35, 20.0], ["Si", 0.43, 2, 4, 2.31, 2.37, 20.3], ["Si", 0.39, 2, 4, 2.31, 2.37, 20.7], ["Si", 0.37, 2, 4, 2.36, 2.38, 21.4], ["Si", 0.61, 2, 4, 2.36, 2.38, 21.3], ["Si", 0.55, 2, 4, 2.29, 2.39, 20.2], ["Si", 0.39, 2, 4, 2.35, 2.41, 21.5], ["Si", 0.45, 2, 4, 2.33, 2.37, 19.7], ["Si", "bulk", null, 4, 2.36, 2.36, 20.2]]}, "band_edges_eV": {"about": "The bicrystal's levels are of its sampled k-points alone, which can miss their extremes by tenths of an eV, and a level within about 0.05 eV of an edge can't be told from it. The grains' edges are the perfect crystal's, aligned by the potentials at the atoms in their middles, and where the grains differ, the edge nearer to midgap is taken, and their offset alone narrows the cell's gap. A level beyond its edge, or a gap wider than the crystal's, comes from that sampling or the thin grains, and means only that no level was found in the gap there.", "r²SCAN": {"gap": 1.07, "the_perfect_crystal's_gap": 0.8, "highest_filled_level_over_the_valence_edge": -0.12, "lowest_empty_level_over_the_conduction_edge": 0.15}, "HSE06": {"gap": 1.43, "the_perfect_crystal's_gap": 1.14, "highest_filled_level_over_the_valence_edge": -0.11, "lowest_empty_level_over_the_conduction_edge": 0.18}, "PBEsol": {"gap": 0.78, "the_perfect_crystal's_gap": 0.5, "highest_filled_level_over_the_valence_edge": -0.12, "lowest_empty_level_over_the_conduction_edge": 0.16}}, "r²SCAN_other_forms": [{"repeat_in_coincidence_cells": 1, "boundary_energy_J_m2": 0.672, "excess_volume_A3_per_A2": 0.2}, {"repeat_in_coincidence_cells": 1, "boundary_energy_J_m2": 0.7, "excess_volume_A3_per_A2": 0.14}], "r²SCAN_structure": {"about": "The relaxed bicrystal, in Cartesian Å. One boundary lies at z = 15.93, and the other at about 0.", "cell": [[13.88, 0.0, 0.0], [6.94, 12.021, 0.0], [-6.584, -1.951, 31.668]], "atoms": ["Si 4.86 5.90 0.47", "Si 12.47 1.32 0.48", "Si 2.08 2.82 0.48", "Si 17.55 9.98 0.48", "Si 8.63 5.79 0.52", "Si 13.49 10.89 0.53", "Si 13.88 7.02 0.59", "Si 6.57 2.53 0.61", "Si 8.73 1.45 0.62", "Si 12.69 4.94 0.65", "Si 10.54 8.88 0.71", "Si 7.41 9.86 0.71", "Si 9.49 11.00 0.93", "Si 1.91 3.40 2.80", "Si 4.59 6.22 2.81", "Si 12.96 0.90 2.84", "Si 14.58 7.24 2.84", "Si 17.37 9.97 2.85", "Si 5.75 2.62 2.86", "Si 8.37 5.50 2.87", "Si 13.56 10.95 2.91", "Si 12.11 4.52 2.91", "Si 9.28 1.62 2.91", "Si 10.88 8.24 2.97", "Si 7.15 9.22 2.97", "Si 9.83 11.80 3.09", "Si 16.27 5.65 3.49", "Si 9.92 3.85 3.57", "Si 15.20 9.38 3.61", "Si 3.57 1.98 3.62", "Si 5.05 8.41 3.64", "Si 6.23 4.78 3.67", "Si 10.92 0.12 3.67", "Si 13.65 2.95 3.72", "Si 12.49 6.68 3.75", "Si 8.77 7.65 3.76", "Si 7.20 1.04 3.79", "Si 7.63 11.36 3.79", "Si 11.48 10.33 3.83", "Si 2.40 5.68 5.92", "Si 9.90 3.85 5.98", "Si 15.21 9.37 6.00", "Si 3.52 2.02 6.00", "Si 5.06 8.43 6.01", "Si 10.93 0.13 6.02", "Si 6.17 4.78 6.02", "Si 13.64 2.94 6.06", "Si 12.52 6.65 6.08", "Si 8.78 7.58 6.10", "Si 7.20 1.05 6.11", "Si 7.68 11.31 6.13", "Si 11.48 10.34 6.16", "Si 11.49 2.29 6.79", "Si 7.76 3.23 6.79", "Si 14.16 5.11 6.79", "Si 15.76 11.52 6.80", "Si 4.02 4.18 6.81", "Si 16.80 7.82 6.81", "Si 10.39 6.01 6.83", "Si 5.55 10.60 6.83", "Si 1.38 1.43 6.84", "Si 6.65 6.92 6.86", "Si 9.32 9.75 6.87", "Si 13.08 8.78 6.88", "Si 5.07 0.49 6.88", "Si 8.81 -0.49 9.13", "Si 7.74 3.24 9.14", "Si 11.50 2.28 9.15", "Si 14.17 5.10 9.15", "Si 5.56 10.59 9.18", "Si 1.39 1.42 9.18", "Si 10.43 6.01 9.19", "Si 4.02 4.20 9.21", "Si 16.80 7.84 9.21", "Si 5.06 0.50 9.22", "Si 6.66 6.92 9.23", "Si 13.06 8.79 9.23", "Si 9.33 9.73 9.23", "Si 9.34 1.69 9.86", "Si -0.74 0.71 9.89", "Si 13.62 10.97 9.91", "Si 12.04 4.44 9.91", "Si 8.30 5.37 9.94", "Si 7.18 9.08 9.96", "Si 14.65 7.24 10.00", "Si 2.95 -0.13 10.00", "Si 1.88 3.59 10.01", "Si 17.30 10.00 10.02", "Si 5.61 2.65 10.02", "Si 10.92 8.17 10.04", "Si 4.54 6.34 10.10", "Si 9.34 1.69 12.18", "Si -0.69 0.66 12.23", "Si 13.62 10.98 12.23", "Si 12.05 4.37 12.26", "Si 8.33 5.35 12.27", "Si 7.17 9.07 12.30", "Si 2.96 -0.12 12.35", "Si 14.59 7.25 12.35", "Si 1.89 3.61 12.38", "Si 17.25 10.04 12.39", "Si 5.62 2.64 12.41", "Si 10.90 8.18 12.44", "Si 4.55 6.37 12.53", "Si 10.99 0.22 12.92", "Si -0.21 2.80 13.05", "Si 9.94 3.78 13.05", "Si 11.54 10.40 13.10", "Si 8.71 7.50 13.11", "Si 7.26 1.07 13.11", "Si 12.45 6.52 13.14", "Si 15.07 9.40 13.16", "Si 3.45 2.05 13.17", "Si 6.24 4.78 13.17", "Si 7.86 11.12 13.18", "Si 2.35 5.80 13.21", "Si 5.03 8.62 13.21", "Si 11.33 1.03 15.09", "Si -0.47 2.16 15.31", "Si 10.28 3.14 15.31", "Si 8.13 7.08 15.37", "Si 12.09 10.57 15.39", "Si 14.25 9.49 15.41", "Si 6.94 5.00 15.43", "Si 7.33 1.13 15.48", "Si 12.19 6.23 15.49", "Si 3.27 2.04 15.54", "Si 4.86 9.20 15.54", "Si 8.35 10.70 15.54", "Si 2.08 6.12 15.54", "Si 12.25 3.98 16.30", "Si 8.21 3.12 16.31", "Si 5.15 0.85 16.32", "Si 1.32 0.91 16.32", "Si 14.05 7.30 16.35", "Si 7.02 8.96 16.38", "Si -3.07 -0.78 16.43", "Si 10.19 7.15 16.45", "Si 10.34 9.56 16.47", "Si 8.41 -0.78 16.48", "Si 3.80 7.41 16.53", "Si 3.08 4.22 16.54", "Si 5.10 5.45 16.75", "Si 8.61 2.68 18.64", "Si 12.40 3.59 18.64", "Si 5.03 1.47 18.68", "Si -2.54 -0.29 18.69", "Si 1.22 0.76 18.69", "Si 9.86 6.40 18.70", "Si 13.67 7.22 18.70", "Si 7.75 -1.06 18.74", "Si 7.11 8.99 18.75", "Si 10.76 9.95 18.77", "Si 3.41 8.03 18.78", "Si 2.39 4.32 18.79", "Si 5.96 5.34 18.92", "Si 10.80 1.96 19.32", "Si 13.02 9.39 19.40", "Si 8.20 4.83 19.44", "Si -0.37 -0.84 19.45", "Si 0.65 2.90 19.46", "Si 11.97 5.74 19.50", "Si 3.34 0.09 19.53", "Si 7.15 1.05 19.55", "Si 2.86 10.20 19.58", "Si 1.85 6.50 19.59", "Si 4.48 3.65 19.62", "Si 9.22 8.44 19.65", "Si 5.51 7.50 19.67", "Si 10.83 1.96 21.75", "Si 13.02 9.37 21.80", "Si 8.20 4.78 21.81", "Si 0.69 2.89 21.83", "Si -0.37 -0.82 21.85", "Si 11.95 5.69 21.85", "Si 7.13 1.04 21.88", "Si 3.37 0.09 21.89", "Si 2.85 10.23 21.91", "Si 1.80 6.55 21.93", "Si 4.45 3.73 21.96", "Si 9.23 8.43 21.98", "Si 5.51 7.51 21.99", "Si 10.33 4.13 22.58", "Si -0.91 1.35 22.61", "Si 9.27 0.40 22.61", "Si 5.53 -0.52 22.63", "Si 6.62 3.21 22.64", "Si 11.42 7.85 22.64", "Si 0.18 5.03 22.67", "Si 2.80 2.23 22.69", "Si 1.25 8.71 22.70", "Si 8.69 10.60 22.70", "Si 7.64 6.87 22.71", "Si 4.98 9.67 22.73", "Si 3.93 5.92 22.73", "Si 10.31 4.15 24.95", "Si 9.26 0.40 24.96", "Si 6.60 3.20 24.97", "Si -0.89 1.36 24.99", "Si 5.54 -0.53 24.99", "Si 11.44 7.84 24.99", "Si 0.18 5.04 25.02", "Si 2.81 2.22 25.04", "Si 7.61 6.86 25.05", "Si 1.77 -1.43 25.06", "Si 4.97 9.67 25.08", "Si 1.27 8.72 25.08", "Si 3.91 5.94 25.10", "Si 8.73 2.56 25.70", "Si 5.00 1.64 25.70", "Si 9.79 6.34 25.73", "Si -1.45 3.52 25.76", "Si -2.50 -0.16 25.77", "Si 10.87 9.98 25.79", "Si 7.11 9.02 25.80", "Si 2.29 4.38 25.83", "Si 7.67 -1.13 25.84", "Si 13.55 7.18 25.85", "Si 6.04 5.29 25.88", "Si 1.21 0.70 25.89", "Si 3.40 8.11 25.94", "Si 8.73 2.57 28.02", "Si 5.01 1.63 28.03", "Si 9.76 6.42 28.07", "Si -1.49 3.57 28.10", "Si -2.51 -0.13 28.11", "Si 7.08 9.02 28.14", "Si 10.90 9.98 28.15", "Si 2.27 4.33 28.19", "Si -0.30 7.17 28.22", "Si 7.67 -1.12 28.23", "Si 6.03 5.24 28.25", "Si 1.22 0.68 28.28", "Si 3.44 8.10 28.36", "Si 8.28 4.73 28.76", "Si 11.84 5.75 28.90", "Si -3.05 2.04 28.90", "Si 3.47 0.12 28.92", "Si 7.13 1.08 28.93", "Si -0.45 -0.89 28.95", "Si 0.57 2.85 28.98", "Si 4.38 3.67 28.99", "Si 13.01 9.31 29.00", "Si -4.05 -1.66 29.00", "Si 9.21 8.60 29.01", "Si 1.84 6.48 29.05", "Si 5.62 7.39 29.05", "Si 9.13 4.62 30.93", "Si 11.15 5.85 31.15", "Si -3.44 2.66 31.16", "Si -1.12 -1.17 31.21", "Si 3.90 0.51 31.21", "Si 4.04 2.92 31.23", "Si -3.51 -1.17 31.26", "Si 7.22 1.11 31.31", "Si 0.19 2.77 31.33", "Si 9.09 9.22 31.37", "Si 12.91 9.16 31.36", "Si 6.03 6.95 31.37", "Si 1.98 6.09 31.39"]}, "notes_on_the_results": {"doubts": ["In r²SCAN, HSE06 and PBEsol the cleaved cell is spin-polarised."]}, "run_times": ["search for the boundary's low forms, on Tersoff's potential for silicon (in LAMMPS) and the learned potential PET-MAD, 2 runs: 2,779 to 3,728 s each on 16 vCPUs (AMD EPYC).", "search for the boundary's low forms, on Kumagai's potential for silicon (in LAMMPS) and the learned potential PET-MAD, 2 runs: 2,903 to 3,869 s each on 16 vCPUs (AMD EPYC).", "r²SCAN relaxation of the bulk, in our DFT code (2 atoms): 4 s on 16 vCPUs (AMD EPYC).", "r²SCAN relaxation of one form of the boundary, with single points of it and of the perfect crystal, in our DFT code, 3 runs (258 to 260 atoms): 82 to 174 s each on 32 vCPUs (AMD EPYC, AMD EPYC 9755).", "r²SCAN single points of the bicrystal and the perfect crystal, in our DFT code, 3 runs (258 to 260 atoms): 158 to 293 s each on 32 vCPUs (AMD EPYC, AMD EPYC 9755, Intel Xeon).", "search for the weakest cut, on the learned potential PET-MAD (260 atoms): 353 s on 16 vCPUs (AMD EPYC).", "r²SCAN relaxation and single point of the cleaved cell, in our DFT code, 2 runs (260 atoms): 2,427 to 4,325 s each on 32 vCPUs (AMD EPYC).", "search for the weakest cut, by annealing on broken bonds and then on the learned potential PET-MAD (260 atoms): 1,105 s on 16 vCPUs (Intel Xeon).", "r²SCAN relaxation and single point of the cleaved cell, in our DFT code (260 atoms): 115 s on one H100.", "HSE06 relaxation of the bulk, in our DFT code (2 atoms): 17 s on 16 vCPUs (AMD EPYC).", "HSE06 single points of the bicrystal and the perfect crystal, in our DFT code (260 atoms): 57 s on one H100.", "HSE06 single point of the cleaved cell, in our DFT code (260 atoms): 89 s on one H100.", "PBEsol relaxation of the bulk, in our DFT code (2 atoms): 4 s on 16 vCPUs (AMD EPYC).", "PBEsol single points of the bicrystal and the perfect crystal, in our DFT code (260 atoms): 17 s on one H100.", "PBEsol single point of the cleaved cell, in our DFT code (260 atoms): 23 s on one H100.", "search for the perfect crystal's weakest flat cut, on the learned potential PET-MAD (10 atoms): 18 s on 8 vCPUs (AMD EPYC).", "r²SCAN relaxation and single point of the cleaved cell, in our DFT code (10 atoms): 197 s on 8 vCPUs (Intel Xeon)."]}